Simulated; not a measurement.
{"material": "P6₃/mmc Cr₂AlC(0001) on F-43m NdPdBi(110)", "family": "metals on semiconductors and insulators", "design": {"substrate": "NdPdBi", "film": "Cr2AlC", "fit": 1}, "method": "One abrupt interface between two stoichiometric slabs in vacuum, at 0 K, with the film strained to the substrate. Indices are on the axes of each space group's standard setting. Each crystal was relaxed beforehand in r²SCAN+rVV10 in VASP. The learned potential PET-MAD ranked its faces and endings, and with D3 chose the arrangement, and but for magnetic metals and some other magnets set the film's thinning and inner displacements and each slab's far face, which DFT holds as they are. r²SCAN+rVV10 in our DFT code (PAW, 480 eV, dipole correction) relaxed up to 6 Å on each side of the interface, and the same atoms of each slab alone, for up to three pairs of endings. The values are those of the pair with the highest work of separation less the cost of its two cuts, which is the potential's less what the bare slabs gain in DFT. Band edges are those of the unstrained bulk crystals in HSE06, plus any spin–orbit shift from r²SCAN in VASP, lined up by the atoms' potentials in each slab's middle, and followed to the interface along any field there.", "check_against_measurements": {"summary": "The barriers were compared with published measurements on 249 pairs, whatever face was measured and with a pair's two barriers related by its measured gap, and were 0.45 eV off for electrons and 0.53 for holes (root mean square), with the largest misses on wide gaps. Their differences between two substrates under one metal beat predicting none, though for electrons only narrowly without the gaps of over 5 eV, but those between two metals on one substrate didn't: they were 0.44 eV off against 0.38, though 70% of those measured at 0.2 eV or more had the right sign. The works were compared with those of 62 pairs, mostly from liquid drops on ceramics or glass and then raised by 28% (the median by which the solid metals' calculated surface energies exceed their liquids' measured surface tensions), and were 0.76 J/m² too high on average, most of all on nitrides, SiC and diamond, and their differences were worse than predicting none (1.04 against 0.54 J/m²). The dipole is unchecked. Where two metals' barriers were calculated to differ by 0.65 eV or more, the measured difference was typically a third of that, so a ranking of metals is the calculation's, and may not hold in real contacts. The 25 electron barriers that were calculated at 0.6 eV or less, with 1.5 eV or more for holes, were 0.5 eV too low on average. About a fifth of the library was added after this comparison: most of its magnets, ordered alloys and semimetals, every crystal of over 24 atoms, and those with Pr, Nd or a noble gas. Eleven electron barriers with those metals, seven of them Cr's, were then 0.77 eV off, or 0.43 without Cr on BN, which was 2.2 eV too low. Three more were stopped unfinished.", "properties": {"electron barrier": {"bar": "missed, with an error in a change of substrate of 0.63 eV, against a bar of 0.40 and 1.31 for predicting no change", "least_change_taken_as_resolved": "0.65 eV"}, "hole barrier": {"bar": "missed, with an error in a change of substrate of 0.80 eV, against a bar of 0.40 and 1.71 for predicting no change", "least_change_taken_as_resolved": "0.8 eV"}}, "failed": {"a barrier's change between two metals on one substrate": "an error of 0.44 eV, against a bar of 0.40 and 0.38 for predicting no change", "work of separation": "an error in a change of 1.04 J/m², against a bar of 0.45 and 0.54 for predicting no change"}}, "known_limit": "Against measurements of liquid metals on crystals with a gap, this method's works of separation did worse than predicting no change. They are those of ideal, clean faces, and can be many times the measured ones, above all on diamond, SiC and nitrides.", "warnings": ["Spin–orbit coupling may close or invert NdPdBi's gap, which these edges don't allow for, so they may be out by a few tenths of an eV.", "Cr₂AlC is taken to have no magnetic order, and so has no spin here, whether or not r²SCAN would give it a moment.", "The 4f electrons of Nd are held in the core, as for a trivalent atom, by pslibrary's PAW files with an added f projector that was set by agreement with VASP.", "In real NdPdBi, 4f levels can lie inside this gap, which may then be narrower, and neither code has them.", "Nothing tests how far the two crystals would react in time, or whether this interface could be grown. Other faces, endings or oxygen contents can give very different values."], "caution": "Some of these results are doubtful; see the notes after them.", "substrate": {"formula": "NdPdBi", "space_group": "F-43m", "lattice_lengths_A": [6.797, 6.797, 6.797], "face": "(110)", "cells_in_the_ending": 1, "outer_planes_before_relaxing": "NdPdBi, NdPdBi at 2.4 Å", "on_the_relaxed_bare_face": "each element's outermost atom lies at a depth of 0.0 Å for Bi, 0.2 Å for Nd and 0.3 Å for Pd", "hse06_gap_eV": 0.21, "r2scan_rvv10_gap_without_spin_orbit_coupling_eV": 0.22, "spin_orbit_coupling_included": true, "bare_ionisation_energy_eV": 3.49, "bare_electron_affinity_eV": 3.27}, "film": {"formula": "Cr2AlC", "space_group": "P6_3/mmc", "lattice_lengths_A": [2.824, 2.824, 12.603], "face": "(0001)", "cells_in_the_ending": 1, "outer_planes_before_relaxing": "Cr, C at 1.1 Å, Cr at 2.1 Å", "on_the_relaxed_bare_face": "each element's outermost atom lies at a depth of 0.0 Å for Cr, 1.0 Å for C and 4.3 Å for Al", "note": "The lattice lengths are the unstrained crystal's, and the bare levels the strained film's.", "bare_work_function_eV": 4.8}, "fit": "10 cells of Cr₂AlC(0001) on 2 of NdPdBi(110), with [1-100] along [1-10], in 65.3 Å² and 140 atoms; the film is strained by −1.8% and −3.7% in the plane and +1.3% along its normal", "values": {"electron_barrier_eV": 0.29, "hole_barrier_eV": -0.08, "work_of_separation_J_per_m2": 2.8, "shortest_distance_across_A": 2.62, "interface_dipole_eV": 1.24}, "standard_errors": {"electron_barrier_eV": 0.2, "hole_barrier_eV": 0.2, "interface_dipole_eV": 0.2}, "definitions": {"electron_barrier_eV": "The substrate's conduction edge less the Fermi level.", "hole_barrier_eV": "The Fermi level less the substrate's valence edge.", "work_of_separation_J_per_m2": "The energy to part the interface into two relaxed slabs, with the film still strained.", "shortest_distance_across_A": "The shortest distance between an atom of the substrate and one of the film.", "interface_dipole_eV": "How far joining raises the film's levels against the substrate's, from where a common vacuum level puts them.", "standard_errors": "Rough allowances for tied endings, a field in a slab, charge in r²SCAN's bands or a semimetal's gap on the k-mesh. They aren't statistical, and leave out the method's own error."}, "search": ["the learned potential PET-MAD, with D3's dispersion, relaxed 32 placings of 2 pairs of endings, and has a work of separation of 2.51 J/m² for this one", "NdPdBi ends, before relaxing and in one cell of its face, in NdPdBi, NdPdBi at 2.4 Å", "Cr₂AlC ends, before relaxing and in one cell of its face, in Cr, C at 1.1 Å, Cr at 2.1 Å", "the potential has no spin, and was given La in place of Nd"], "other_endings": ["in the same DFT with Cr₂AlC ending in Al, Cr at 2.1 Å, which ranks 0.71 J/m² behind: electron barrier 0.31 eV, hole barrier −0.10 eV, dipole +0.87 eV and work of separation 2.05 J/m², with a bare work function of 4.45 eV for Cr₂AlC and Al–Pd nearest across (its joined cell's furthest atom, of Pd, moved 1.80 Å; less sure, for charge in r²SCAN's own bands, a negative barrier, a rearranged joined cell and the start of a reaction or of mixing)"], "bonding": "shortest distance across 2.62 Å (Cr–Pd, the film's atom first); contacts within 1.17 times their covalent radii and 0.7 Å of both atoms' shortest: Cr–Pd 9.2 per nm² at 2.62–3.05 Å, Cr–Bi 9.2 per nm² at 2.74–3.01 Å, Cr–Nd 9.2 per nm² at 2.93–3.49 Å", "structure": {"cell_A": [[4.806, 0.0, 0.0], [0.0, 13.593, 0.0], [0.0, 0.0, 50.4]], "symbols": "Nd Pd Bi Nd Pd Bi Nd Pd Bi Nd Pd Bi Nd Pd Bi Nd Pd Bi Nd Pd Bi Nd Pd Bi Nd Pd Bi Nd Pd Bi Nd Pd Bi Nd Pd Bi Nd Pd Bi Nd Pd Bi Nd Pd Bi Nd Pd Bi Nd Pd Bi Nd Pd Bi Nd Pd Bi Nd Pd Bi Al Cr C Cr Al Cr C Cr Al Cr C Cr Al Cr C Cr Al Cr C Cr Al Cr C Cr Al Cr C Cr Al Cr C Cr Al Cr C Cr Al Cr C Cr Al Cr C Cr Al Cr C Cr Al Cr C Cr Al Cr C Cr Al Cr C Cr Al Cr C Cr Al Cr C Cr Al Cr C Cr Al Cr C Cr Al Cr C Cr", "substrate_atoms": 60, "positions_from_the_learned_potential_A": [[2.4, 3.41, 7.72], [0.0, 5.11, 7.91], [2.4, 0.02, 7.64], [4.81, 13.58, 10.1], [2.4, 1.71, 10.13], [4.8, 3.36, 10.15], [2.4, 3.4, 12.58], [0.0, 5.1, 12.58], [2.4, 0.0, 12.58], [0.0, 0.0, 14.98], [2.4, 1.7, 14.98], [0.0, 3.4, 14.98], [2.4, 3.4, 17.38], [0.0, 5.1, 17.38], [2.4, 0.0, 17.38], [0.0, 0.0, 19.79], [2.4, 1.7, 19.79], [0.0, 3.4, 19.79], [2.4, 3.4, 22.19], [0.0, 5.1, 22.19], [2.4, 0.0, 22.19], [0.0, 0.0, 24.59], [2.4, 1.7, 24.59], [0.0, 3.4, 24.59], [2.45, 3.36, 27.11], [0.01, 5.08, 26.94], [2.42, 0.02, 27.04], [0.04, 13.5, 29.39], [2.59, 1.65, 29.71], [0.23, 3.4, 29.57], [2.4, 10.21, 7.72], [0.0, 11.91, 7.91], [2.4, 6.82, 7.64], [4.81, 6.79, 10.1], [2.4, 8.51, 10.13], [4.8, 10.16, 10.15], [2.4, 10.19, 12.58], [0.0, 11.89, 12.58], [2.4, 6.8, 12.58], [0.0, 6.8, 14.98], [2.4, 8.5, 14.98], [0.0, 10.19, 14.98], [2.4, 10.19, 17.38], [0.0, 11.89, 17.38], [2.4, 6.8, 17.38], [0.0, 6.8, 19.79], [2.4, 8.5, 19.79], [0.0, 10.19, 19.79], [2.4, 10.19, 22.19], [0.0, 11.89, 22.19], [2.4, 6.8, 22.19], [0.0, 6.8, 24.59], [2.4, 8.5, 24.59], [0.0, 10.19, 24.59], [2.36, 10.16, 27.09], [4.79, 11.89, 26.93], [2.37, 6.82, 27.03], [4.72, 6.76, 29.37], [2.25, 8.48, 29.65], [4.62, 10.17, 29.57], [2.12, 0.47, 42.76], [1.31, 1.83, 40.58], [0.5, 0.47, 39.49], [2.1, 0.47, 38.39], [1.29, 1.83, 36.29], [2.1, 0.48, 34.21], [0.51, 0.48, 33.09], [1.32, 1.83, 31.99], [2.12, 3.19, 42.76], [1.31, 4.55, 40.58], [0.5, 3.19, 39.49], [2.1, 3.19, 38.39], [1.28, 4.55, 36.29], [2.08, 3.2, 34.19], [0.48, 3.2, 33.07], [1.27, 4.57, 31.97], [4.52, 1.83, 42.76], [3.71, 3.19, 40.58], [2.91, 1.83, 39.49], [4.5, 1.83, 38.39], [3.69, 3.19, 36.29], [4.5, 1.84, 34.2], [2.89, 1.85, 33.12], [3.69, 3.18, 31.97], [2.12, 5.91, 42.76], [1.31, 7.27, 40.58], [0.5, 5.91, 39.49], [2.1, 5.91, 38.39], [1.29, 7.28, 36.28], [2.09, 5.91, 34.19], [0.49, 5.91, 33.09], [1.36, 7.24, 31.99], [4.52, 4.55, 42.76], [3.71, 5.91, 40.58], [2.91, 4.55, 39.49], [4.5, 4.55, 38.39], [3.7, 5.92, 36.28], [4.49, 4.54, 34.19], [2.88, 4.53, 33.07], [3.69, 5.9, 32.02], [2.12, 8.63, 42.76], [1.31, 9.99, 40.58], [0.5, 8.63, 39.49], [2.1, 8.63, 38.39], [1.29, 9.99, 36.27], [2.11, 8.64, 34.17], [0.52, 8.63, 33.02], [1.34, 9.97, 31.92], [4.52, 7.27, 42.76], [3.71, 8.63, 40.58], [2.91, 7.27, 39.49], [4.5, 7.27, 38.39], [3.7, 8.63, 36.27], [4.52, 7.29, 34.18], [2.93, 7.27, 33.1], [3.7, 8.63, 31.94], [2.12, 11.35, 42.76], [1.31, 12.71, 40.58], [0.5, 11.35, 39.49], [2.1, 11.35, 38.39], [1.3, 12.7, 36.29], [2.12, 11.33, 34.17], [0.53, 11.35, 33.03], [1.38, 12.74, 32.01], [4.52, 9.99, 42.76], [3.71, 11.35, 40.58], [2.91, 9.99, 39.49], [4.5, 9.99, 38.39], [3.7, 11.34, 36.27], [4.53, 9.99, 34.15], [2.94, 10.0, 33.03], [3.75, 11.38, 31.96], [4.52, 12.71, 42.76], [3.71, 0.47, 40.58], [2.91, 12.71, 39.49], [4.5, 12.71, 38.39], [3.7, 0.47, 36.29], [4.53, 12.69, 34.19], [2.93, 12.71, 33.12], [3.68, 0.48, 32.04]], "relaxed_positions_A": [[2.4, 3.41, 7.72], [0.0, 5.11, 7.91], [2.4, 0.02, 7.64], [4.81, 13.58, 10.1], [2.4, 1.71, 10.13], [4.8, 3.36, 10.15], [2.4, 3.4, 12.58], [0.0, 5.1, 12.58], [2.4, 0.0, 12.58], [0.0, 0.0, 14.98], [2.4, 1.7, 14.98], [0.0, 3.4, 14.98], [2.4, 3.4, 17.38], [0.0, 5.1, 17.38], [2.4, 0.0, 17.38], [0.0, 0.0, 19.79], [2.4, 1.7, 19.79], [0.0, 3.4, 19.79], [2.4, 3.4, 22.19], [0.0, 5.1, 22.19], [2.4, 0.0, 22.19], [0.0, 0.0, 24.59], [2.4, 1.7, 24.59], [0.0, 3.4, 24.59], [2.47, 3.33, 27.08], [0.05, 5.03, 26.92], [2.41, -0.02, 27.0], [-0.01, 13.49, 29.33], [2.48, 1.55, 29.6], [0.21, 3.35, 29.49], [2.4, 10.21, 7.72], [0.0, 11.91, 7.91], [2.4, 6.82, 7.64], [4.81, 6.79, 10.1], [2.4, 8.51, 10.13], [4.8, 10.16, 10.15], [2.4, 10.19, 12.58], [0.0, 11.89, 12.58], [2.4, 6.8, 12.58], [0.0, 6.8, 14.98], [2.4, 8.5, 14.98], [0.0, 10.19, 14.98], [2.4, 10.19, 17.38], [0.0, 11.89, 17.38], [2.4, 6.8, 17.38], [0.0, 6.8, 19.79], [2.4, 8.5, 19.79], [0.0, 10.19, 19.79], [2.4, 10.19, 22.19], [0.0, 11.89, 22.19], [2.4, 6.8, 22.19], [0.0, 6.8, 24.59], [2.4, 8.5, 24.59], [0.0, 10.19, 24.59], [2.38, 10.13, 27.07], [4.79, 11.82, 26.92], [2.43, 6.77, 26.99], [4.87, 6.73, 29.32], [2.4, 8.35, 29.56], [4.67, 10.16, 29.49], [2.09, 0.55, 42.64], [1.28, 1.9, 40.46], [0.48, 0.55, 39.37], [2.07, 0.55, 38.26], [1.25, 1.91, 36.17], [2.07, 0.54, 34.08], [0.46, 0.55, 32.96], [1.27, 1.89, 31.89], [2.09, 3.26, 42.64], [1.28, 4.62, 40.46], [0.48, 3.26, 39.37], [2.07, 3.26, 38.26], [1.24, 4.62, 36.17], [2.04, 3.28, 34.06], [0.44, 3.27, 32.93], [1.22, 4.63, 31.86], [4.5, 1.91, 42.64], [3.69, 3.26, 40.46], [2.88, 1.91, 39.37], [4.47, 1.9, 38.26], [3.65, 3.27, 36.16], [4.47, 1.92, 34.08], [2.85, 1.92, 32.99], [3.64, 3.24, 31.86], [2.09, 5.98, 42.64], [1.28, 7.34, 40.46], [0.48, 5.98, 39.37], [2.07, 5.98, 38.26], [1.26, 7.34, 36.17], [2.05, 5.97, 34.06], [0.44, 5.99, 32.93], [1.32, 7.35, 31.93], [4.5, 4.62, 42.64], [3.69, 5.98, 40.46], [2.88, 4.62, 39.37], [4.47, 4.62, 38.26], [3.66, 5.98, 36.16], [4.45, 4.62, 34.04], [2.84, 4.61, 32.92], [3.61, 6.0, 31.9], [2.09, 8.7, 42.64], [1.28, 10.06, 40.46], [0.48, 8.7, 39.37], [2.07, 8.7, 38.26], [1.26, 10.06, 36.17], [2.08, 8.72, 34.07], [0.48, 8.71, 32.94], [1.31, 10.02, 31.85], [4.5, 7.34, 42.64], [3.69, 8.7, 40.46], [2.88, 7.34, 39.37], [4.47, 7.34, 38.26], [3.67, 8.71, 36.16], [4.49, 7.35, 34.07], [2.89, 7.35, 33.0], [3.67, 8.71, 31.88], [2.09, 11.42, 42.64], [1.28, 12.78, 40.46], [0.48, 11.42, 39.37], [2.07, 11.42, 38.26], [1.26, 12.77, 36.17], [2.09, 11.41, 34.04], [0.51, 11.43, 32.89], [1.37, 12.84, 31.9], [4.5, 10.06, 42.64], [3.69, 11.42, 40.46], [2.88, 10.06, 39.37], [4.47, 10.06, 38.26], [3.66, 11.42, 36.16], [4.51, 10.08, 34.04], [2.9, 10.07, 32.93], [3.72, 11.42, 31.85], [4.5, 12.78, 42.64], [3.69, 0.55, 40.46], [2.88, 12.78, 39.37], [4.47, 12.78, 38.26], [3.67, 0.54, 36.17], [4.51, 12.76, 34.06], [2.92, 12.77, 32.98], [3.64, 0.57, 31.94]], "largest_force_eV_per_A": 0.064}, "notes_on_the_results": {"warnings": ["The Fermi level has reached r²SCAN's own valence band, whose carriers hold it back, so the barriers are less sure. The edges are read just behind the relaxed atoms.", "A negative barrier's size isn't reliable, since the edges were corrected after the charge had settled, and the k-mesh misses the band's extremum. It means that there is little or no barrier, and that the other is about the gap."]}, "run_times": ["structure search with the learned potential PET-MAD and D3 (140 atoms): 172 s on 16 vCPUs (AMD EPYC).", "r²SCAN+rVV10 potentials and edges of a bulk crystal in our DFT code (3 atoms): 4 s on 16 vCPUs (AMD EPYC).", "HSE06 band edges of a bulk crystal in our DFT code (3 atoms): 20 s on 16 vCPUs (AMD EPYC).", "r²SCAN+rVV10 relaxation of a slab in our DFT code, 5 runs (60 to 140 atoms): 37 to 1,114 s each on 16 vCPUs (Intel Xeon).", "r²SCAN+rVV10 single point of a slab in our DFT code, 2 runs (140 atoms): 353 to 601 s each on 60 vCPUs (AMD EPYC, Intel Xeon).", "r²SCAN+rVV10 single point of a slab in our DFT code, 3 runs (60 to 80 atoms): 85 to 217 s each on 16 vCPUs (Intel Xeon)."]}